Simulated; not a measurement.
{"material": "Pnma MoO₃(100) on I-42m Cu₂ZnSiTe₄(001)", "family": "junctions of semiconductors and insulators", "design": {"substrate": "Cu2ZnSiTe4", "film": "MoO3", "fit": 1}, "method": "One abrupt interface between two stoichiometric slabs in vacuum, at 0 K, with the film strained to the substrate. Indices are on the axes of each space group's standard setting. Each crystal was relaxed beforehand in r²SCAN+rVV10 in VASP. The learned potential PET-MAD ranked its faces and endings, and with D3 chose the arrangement, and but for magnetic metals and some other magnets set the film's thinning and inner displacements and each slab's far face, which DFT holds as they are. r²SCAN+rVV10 in our DFT code (PAW, 480 eV, dipole correction) relaxed up to 6 Å on each side of the interface, and the same atoms of each slab alone, for up to three pairs of endings. The values are those of the pair with the highest work of separation less the cost of its two cuts, which is the potential's less what the bare slabs gain in DFT. Band edges are those of the unstrained bulk crystals in HSE06, plus any spin–orbit shift from r²SCAN in VASP, lined up by the atoms' potentials in each slab's middle, and followed to the interface along any field there.", "check_against_measurements": {"summary": "The valence offsets were compared with published measurements on 103 pairs, whatever face was measured, and the conduction offsets on 40, many of them derived from measured gaps. They were 0.91 and 0.93 eV off (root mean square). Half of the valence offsets were within 0.38 eV, but 19 missed by over 1 eV, and the worst by 3.9 eV. Sorted afterwards, those with a face that is said to be made neutral by a partly filled plane, or with a warning of a field, did no better than predicting no change, and those with a gap of over 6 eV were about 1.2 eV off. The work and the dipole are unchecked. About a fifth of the library was added after this comparison: most of its magnets, ordered alloys and semimetals, every crystal of over 24 atoms, and those with Pr, Nd or a noble gas.", "properties": {"valence offset": {"bar": "missed, with a mean error in a change of 0.92 eV, against a bar of 0.35 and 1.76 for predicting no change", "least_change_taken_as_resolved": "0.95 eV"}, "conduction offset": {"bar": "missed, with a mean error in a change of 0.70 eV, against a bar of 0.35 and 1.42 for predicting no change", "least_change_taken_as_resolved": "0.95 eV"}}}, "warnings": ["Nothing tests how far the two crystals would react in time, or whether this interface could be grown. Other faces, endings or oxygen contents can give very different values."], "caution": "Some of these results are doubtful; see the notes after them.", "substrate": {"formula": "Cu2ZnSiTe4", "space_group": "I-42m", "lattice_lengths_A": [5.952, 5.952, 11.845], "face": "(001)", "cells_in_the_ending": 1, "outer_planes_before_relaxing": "Cu, Te₂ at 1.4 Å, ZnSi at 3.0 Å (the cut goes through a plane of Cu₂, and leaves it partly filled, with Cu)", "on_the_relaxed_bare_face": "each element's outermost atom lies at a depth of 0.0 Å for Cu, 0.2 Å for Te, 1.7 Å for Zn and 1.8 Å for Si", "hse06_gap_eV": 0.88, "r2scan_rvv10_gap_without_spin_orbit_coupling_eV": 0.5, "spin_orbit_coupling_included": true, "bare_ionisation_energy_eV": 4.72, "bare_electron_affinity_eV": 3.84}, "film": {"formula": "MoO3", "space_group": "Pnma", "lattice_lengths_A": [13.616, 3.687, 3.901], "face": "(100)", "cells_in_the_ending": 1, "outer_planes_before_relaxing": "O, MoO at 1.8 Å, O at 2.2 Å", "on_the_relaxed_bare_face": "each element's outermost atom lies at a depth of 0.0 Å for O and 1.7 Å for Mo", "note": "The lattice lengths are the unstrained crystal's, and the bare levels the strained film's.", "hse06_gap_eV": 3.2, "r2scan_rvv10_gap_without_spin_orbit_coupling_eV": 2.25, "spin_orbit_coupling_included": true, "bare_ionisation_energy_eV": 9.48, "bare_electron_affinity_eV": 6.28}, "fit": "5 cells of MoO₃(100) on 2 of Cu₂ZnSiTe₄(001), with [02-1] along [110], in 70.9 Å² and 184 atoms; the film is strained by +2.1% and −3.5% in the plane and +0.1% along its normal", "values": {"valence_offset_eV": -2.32, "conduction_offset_eV": 0.01, "work_of_separation_J_per_m2": 0.52, "shortest_distance_across_A": 1.9, "interface_dipole_eV": 2.45, "alignment": "between types I and II, as the two conduction edges are nearly level"}, "standard_errors": {}, "definitions": {"valence_offset_eV": "The film's valence edge less the substrate's.", "conduction_offset_eV": "The film's conduction edge less the substrate's.", "work_of_separation_J_per_m2": "The energy to part the interface into two relaxed slabs, with the film still strained.", "shortest_distance_across_A": "The shortest distance between an atom of the substrate and one of the film.", "interface_dipole_eV": "How far joining raises the film's levels against the substrate's, from where a common vacuum level puts them."}, "search": ["the learned potential PET-MAD, with D3's dispersion, relaxed 32 placings, and has a work of separation of 0.51 J/m² for this one", "Cu₂ZnSiTe₄ ends, before relaxing and in one cell of its face, in Cu, Te₂ at 1.4 Å, ZnSi at 3.0 Å (the cut goes through a plane of Cu₂, and leaves it partly filled, with Cu)", "MoO₃ ends, before relaxing and in one cell of its face, in O, MoO at 1.8 Å, O at 2.2 Å"], "other_endings": [], "bonding": "shortest distance across 1.90 Å (O–Cu, the film's atom first); contacts within 1.17 times their covalent radii and 0.7 Å of both atoms' shortest: O–Cu 4.2 per nm² at 1.90–2.02 Å", "structure": {"cell_A": [[5.952, 5.952, 0.0], [-5.952, 5.952, 0.0], [0.0, 0.0, 57.6]], "symbols": "Cu Te Te Zn Si Te Te Cu Cu Te Te Zn Si Te Te Cu Cu Te Te Zn Si Te Te Cu Cu Te Te Zn Si Te Te Cu Cu Te Te Zn Si Te Te Cu Cu Te Te Zn Si Te Te Cu Cu Te Te Zn Si Te Te Cu Cu Te Te Zn Si Te Te Cu O Mo O O O O Mo O O Mo O O O O Mo O O Mo O O O O Mo O O Mo O O O O Mo O O Mo O O O O Mo O O Mo O O O O Mo O O Mo O O O O Mo O O Mo O O O O Mo O O Mo O O O O Mo O O Mo O O O O Mo O O Mo O O O O Mo O O Mo O O O O Mo O O Mo O O O O Mo O O Mo O O O O Mo O O Mo O O O O Mo O", "substrate_atoms": 64, "positions_from_the_learned_potential_A": [[2.96, 5.99, 7.05], [1.22, 4.36, 7.19], [-1.2, 7.56, 7.19], [-2.98, 8.92, 8.69], [5.95, 5.95, 8.76], [4.49, 4.51, 10.29], [-4.49, 7.39, 10.29], [-0.0, 8.93, 11.72], [2.98, 5.95, 11.72], [-1.54, 7.49, 13.14], [1.54, 4.42, 13.14], [5.95, 5.95, 14.68], [2.98, 2.98, 14.68], [1.54, 1.54, 16.22], [4.42, 4.42, 16.22], [2.98, 5.95, 17.64], [-0.0, 8.93, 17.64], [1.44, 4.51, 19.07], [-1.44, 7.39, 19.07], [2.98, 2.98, 20.6], [5.95, 5.95, 20.6], [4.51, 4.51, 22.14], [1.44, 1.44, 22.14], [-0.0, 8.93, 23.56], [2.98, 5.95, 23.56], [-1.53, 7.49, 24.97], [1.55, 4.41, 24.98], [0.07, 0.07, 26.63], [-2.9, 8.97, 26.55], [-4.27, 7.55, 28.12], [4.44, 4.48, 28.08], [0.14, 3.3, 29.03], [-2.99, 5.99, 7.05], [1.22, 10.31, 7.19], [-1.2, 1.61, 7.19], [2.97, 8.92, 8.69], [-0.0, 5.95, 8.76], [-1.46, 4.51, 10.29], [1.46, 7.39, 10.29], [-0.0, 2.98, 11.72], [-2.98, 5.95, 11.72], [4.42, 7.49, 13.14], [1.54, 10.37, 13.14], [-0.0, 5.95, 14.68], [2.98, 8.93, 14.68], [1.54, 7.49, 16.22], [-1.54, 4.42, 16.22], [-2.98, 5.95, 17.64], [-0.0, 2.98, 17.64], [1.44, 10.46, 19.07], [4.51, 7.39, 19.07], [2.98, 8.93, 20.6], [-0.0, 5.95, 20.6], [-1.44, 4.51, 22.14], [1.44, 7.39, 22.14], [-0.0, 2.98, 23.56], [-2.98, 5.95, 23.56], [-1.52, 1.53, 25.0], [1.51, 10.38, 24.98], [-0.06, 5.88, 26.55], [2.9, 8.87, 26.52], [1.64, 7.27, 28.02], [-1.83, 4.53, 28.01], [-0.06, 8.7, 29.31], [-2.29, 3.62, 50.55], [-2.26, 3.54, 48.89], [-1.66, 1.89, 48.59], [-0.5, 4.32, 48.39], [4.86, 6.08, 46.46], [0.08, 2.57, 46.27], [0.63, 0.91, 45.97], [0.65, 0.83, 44.31], [-1.72, 2.03, 43.72], [-1.75, 2.1, 42.05], [4.82, 6.12, 41.76], [0.09, 2.51, 41.56], [-1.69, 1.9, 39.66], [-0.46, 4.24, 39.46], [0.14, 2.31, 39.17], [0.11, 2.38, 37.5], [-2.26, 3.57, 36.92], [-2.25, 3.5, 35.26], [-1.66, 1.84, 34.94], [-0.51, 4.24, 34.63], [4.83, 6.01, 32.87], [0.12, 2.45, 32.65], [0.57, 0.77, 32.34], [0.42, 0.61, 30.67], [4.85, 6.0, 50.55], [4.88, 5.92, 48.89], [-0.47, 10.22, 48.59], [0.69, 0.75, 48.39], [0.1, 8.47, 46.46], [-4.68, 4.95, 46.27], [1.82, 9.24, 45.97], [1.84, 9.16, 44.31], [-0.53, 10.36, 43.72], [-0.56, 10.44, 42.05], [0.06, 8.51, 41.76], [-4.67, 4.89, 41.56], [-0.5, 10.23, 39.66], [-5.22, 6.62, 39.46], [-4.62, 4.69, 39.17], [-4.65, 4.76, 37.5], [4.88, 5.95, 36.92], [4.91, 5.88, 35.26], [-0.49, 10.16, 34.96], [-5.24, 6.62, 34.72], [0.11, 8.42, 32.91], [-4.65, 4.9, 32.71], [1.74, 9.17, 32.35], [1.45, 9.15, 30.66], [0.09, 8.38, 50.55], [0.12, 8.3, 48.89], [0.72, 6.65, 48.59], [1.88, 9.08, 48.39], [1.29, 4.89, 46.46], [2.46, 7.33, 46.27], [3.01, 5.67, 45.97], [3.03, 5.59, 44.31], [0.66, 6.79, 43.72], [0.64, 6.87, 42.05], [1.25, 4.93, 41.76], [2.47, 7.27, 41.56], [0.69, 6.66, 39.66], [1.92, 9.0, 39.46], [2.52, 7.07, 39.17], [2.49, 7.14, 37.5], [0.12, 8.33, 36.92], [0.14, 8.26, 35.25], [0.69, 6.58, 34.97], [1.9, 9.0, 34.72], [1.32, 4.85, 32.92], [2.46, 7.32, 32.55], [2.97, 5.61, 32.38], [2.93, 5.46, 30.7], [1.28, 4.81, 50.55], [1.31, 4.73, 48.89], [1.91, 3.08, 48.59], [3.07, 5.51, 48.39], [-3.48, 7.27, 46.46], [3.65, 3.76, 46.27], [-1.75, 8.05, 45.97], [-1.73, 7.97, 44.31], [1.85, 3.22, 43.72], [1.83, 3.29, 42.05], [-3.51, 7.32, 41.76], [3.66, 3.7, 41.56], [1.88, 3.09, 39.66], [3.11, 5.43, 39.46], [-2.24, 9.45, 39.17], [-2.27, 9.52, 37.5], [1.31, 4.76, 36.92], [1.35, 4.69, 35.25], [1.9, 3.0, 34.94], [3.07, 5.44, 34.76], [-3.44, 7.21, 32.58], [3.67, 3.7, 32.58], [-1.76, 7.98, 32.35], [-1.38, 7.99, 30.65], [-3.48, 7.19, 50.55], [-3.45, 7.11, 48.89], [-2.85, 5.46, 48.59], [-1.69, 7.89, 48.39], [-2.28, 3.7, 46.46], [-1.11, 6.14, 46.27], [-0.56, 4.48, 45.97], [-0.54, 4.4, 44.31], [-2.91, 5.6, 43.72], [-2.94, 5.68, 42.05], [-2.32, 3.74, 41.76], [-1.1, 6.08, 41.56], [-2.88, 5.47, 39.66], [-1.65, 7.81, 39.46], [-1.05, 5.88, 39.17], [-1.08, 5.95, 37.5], [-3.45, 7.14, 36.92], [-3.43, 7.07, 35.26], [-2.85, 5.4, 34.92], [-1.7, 7.8, 34.65], [-2.28, 3.67, 32.58], [-1.04, 6.06, 32.47], [-0.55, 4.37, 32.39], [-0.15, 4.19, 30.71]], "relaxed_positions_A": [[2.96, 5.99, 7.05], [1.22, 4.36, 7.19], [-1.2, 7.56, 7.19], [-2.98, 8.92, 8.69], [5.95, 5.95, 8.76], [4.49, 4.51, 10.29], [-4.49, 7.39, 10.29], [0.0, 8.93, 11.72], [2.98, 5.95, 11.72], [-1.54, 7.49, 13.14], [1.54, 4.42, 13.14], [5.95, 5.95, 14.68], [2.98, 2.98, 14.68], [1.54, 1.54, 16.22], [4.42, 4.42, 16.22], [2.98, 5.95, 17.64], [0.0, 8.93, 17.64], [1.44, 4.51, 19.07], [-1.44, 7.39, 19.07], [2.98, 2.98, 20.6], [5.95, 5.95, 20.6], [4.51, 4.51, 22.14], [1.44, 1.44, 22.14], [0.0, 8.93, 23.56], [2.98, 5.95, 23.56], [-1.52, 7.48, 24.96], [1.54, 4.42, 24.97], [0.08, 0.06, 26.62], [-2.9, 8.98, 26.52], [-4.28, 7.57, 28.11], [4.48, 4.44, 28.07], [0.13, 3.3, 29.08], [-2.99, 5.99, 7.05], [1.22, 10.31, 7.19], [-1.2, 1.61, 7.19], [2.97, 8.92, 8.69], [-0.0, 5.95, 8.76], [-1.46, 4.51, 10.29], [1.46, 7.39, 10.29], [0.0, 2.98, 11.72], [-2.98, 5.95, 11.72], [4.42, 7.49, 13.14], [1.54, 10.37, 13.14], [0.0, 5.95, 14.68], [2.98, 8.93, 14.68], [1.54, 7.49, 16.22], [-1.54, 4.42, 16.22], [-2.98, 5.95, 17.64], [0.0, 2.98, 17.64], [1.44, 10.46, 19.07], [4.51, 7.39, 19.07], [2.98, 8.93, 20.6], [0.0, 5.95, 20.6], [-1.44, 4.51, 22.14], [1.44, 7.39, 22.14], [0.0, 2.98, 23.56], [-2.98, 5.95, 23.56], [-1.51, 1.51, 24.99], [1.51, 10.38, 24.97], [-0.08, 5.87, 26.55], [2.9, 8.86, 26.49], [1.62, 7.27, 28.01], [-1.84, 4.5, 28.02], [-0.01, 8.71, 29.37], [-2.3, 3.64, 50.52], [-2.27, 3.56, 48.86], [-1.67, 1.91, 48.57], [-0.51, 4.34, 48.36], [4.85, 6.11, 46.43], [0.07, 2.59, 46.25], [0.62, 0.93, 45.95], [0.64, 0.85, 44.28], [-1.73, 2.05, 43.7], [-1.75, 2.13, 42.03], [4.82, 6.15, 41.74], [0.08, 2.53, 41.54], [-1.7, 1.92, 39.64], [-0.47, 4.26, 39.44], [0.13, 2.33, 39.14], [0.11, 2.4, 37.47], [-2.27, 3.59, 36.89], [-2.25, 3.53, 35.23], [-1.68, 1.85, 34.93], [-0.51, 4.26, 34.63], [4.82, 6.05, 32.86], [0.09, 2.48, 32.64], [0.62, 0.8, 32.34], [0.47, 0.66, 30.67], [4.84, 6.02, 50.52], [4.87, 5.94, 48.86], [-0.48, 10.24, 48.57], [0.68, 0.77, 48.36], [0.09, 8.49, 46.43], [-4.69, 4.97, 46.25], [1.81, 9.26, 45.95], [1.83, 9.18, 44.28], [-0.54, 10.38, 43.7], [-0.56, 10.46, 42.03], [0.05, 8.53, 41.74], [-4.68, 4.91, 41.54], [-0.51, 10.26, 39.64], [-5.23, 6.64, 39.44], [-4.63, 4.71, 39.14], [-4.66, 4.78, 37.47], [4.88, 5.97, 36.89], [4.9, 5.91, 35.23], [-0.5, 10.17, 34.95], [-5.25, 6.64, 34.71], [0.09, 8.44, 32.92], [-4.68, 4.91, 32.69], [1.79, 9.18, 32.37], [1.45, 9.14, 30.69], [0.08, 8.4, 50.52], [0.11, 8.32, 48.86], [0.71, 6.67, 48.57], [1.87, 9.1, 48.36], [1.28, 4.92, 46.43], [2.45, 7.35, 46.25], [3.0, 5.69, 45.95], [3.02, 5.61, 44.28], [0.66, 6.81, 43.7], [0.63, 6.89, 42.03], [1.24, 4.96, 41.74], [2.46, 7.29, 41.54], [0.69, 6.68, 39.64], [1.91, 9.02, 39.44], [2.51, 7.09, 39.14], [2.49, 7.16, 37.47], [0.11, 8.36, 36.89], [0.13, 8.29, 35.22], [0.69, 6.6, 34.96], [1.89, 9.02, 34.69], [1.31, 4.87, 32.91], [2.44, 7.32, 32.55], [3.01, 5.61, 32.36], [2.96, 5.49, 30.69], [1.27, 4.83, 50.52], [1.3, 4.75, 48.86], [1.9, 3.1, 48.57], [3.06, 5.53, 48.36], [-3.48, 7.3, 46.43], [3.64, 3.78, 46.25], [-1.76, 8.07, 45.95], [-1.74, 7.99, 44.28], [1.85, 3.24, 43.7], [1.82, 3.32, 42.03], [-3.52, 7.34, 41.74], [3.65, 3.72, 41.54], [1.88, 3.11, 39.64], [3.1, 5.45, 39.44], [-2.25, 9.47, 39.14], [-2.27, 9.54, 37.47], [1.3, 4.78, 36.89], [1.34, 4.72, 35.22], [1.89, 3.02, 34.94], [3.06, 5.45, 34.74], [-3.46, 7.24, 32.65], [3.65, 3.7, 32.57], [-1.72, 7.99, 32.35], [-1.36, 8.01, 30.66], [-3.49, 7.21, 50.52], [-3.46, 7.13, 48.86], [-2.86, 5.48, 48.57], [-1.7, 7.91, 48.36], [-2.29, 3.73, 46.43], [-1.12, 6.16, 46.25], [-0.57, 4.5, 45.95], [-0.55, 4.42, 44.28], [-2.92, 5.62, 43.7], [-2.94, 5.7, 42.03], [-2.33, 3.77, 41.74], [-1.11, 6.1, 41.54], [-2.89, 5.49, 39.64], [-1.66, 7.83, 39.44], [-1.06, 5.9, 39.14], [-1.08, 5.97, 37.47], [-3.46, 7.17, 36.89], [-3.44, 7.1, 35.23], [-2.86, 5.41, 34.92], [-1.71, 7.81, 34.65], [-2.29, 3.68, 32.64], [-1.08, 6.07, 32.49], [-0.51, 4.38, 32.39], [-0.16, 4.24, 30.7]], "largest_force_eV_per_A": 0.147}, "notes_on_the_results": {"known_limit": "Our DFT code often warns that a k-mesh, which is shifted off Γ, lacks the crystal's symmetry. For 107 bulk crystals with that warning, the HSE06 gaps were within 0.1 eV of VASP's. Its effect on the slabs is untested. ", "warnings": ["Cu₂ZnSiTe₄'s bare levels, and so the dipole, are those of its partly filled plane, and may be far from a real surface's. So may the line-up, where the crystals hardly bond.", "The joined cell has next to no gap in r²SCAN, so the offsets depend on how the states there are filled.", "Alone, the slab of Cu₂ZnSiTe₄ has rearranged, moving an atom of Cu by 1.2 Å. Its bare levels are that slab's, and the work is measured against it."]}, "run_times": ["structure search with the learned potential PET-MAD and D3 (184 atoms): 405 s on 16 vCPUs (Intel Xeon).", "r²SCAN+rVV10 potentials and edges of a bulk crystal in our DFT code, 2 runs (8 to 16 atoms): 6 to 8 s each on 16 vCPUs (AMD EPYC).", "HSE06 band edges of a bulk crystal in our DFT code, 2 runs (8 to 16 atoms): 13 to 17 s each on 16 vCPUs (AMD EPYC, Intel Xeon).", "r²SCAN+rVV10 relaxation of a slab in our DFT code, 3 runs (64 to 184 atoms): 46 to 1,216 s each on 16 vCPUs (AMD EPYC, Intel Xeon).", "r²SCAN+rVV10 single point of a slab in our DFT code (184 atoms): 281 s on 60 vCPUs (Intel Xeon).", "r²SCAN+rVV10 single point of a slab in our DFT code, 2 runs (64 to 120 atoms): 79 to 129 s each on 16 vCPUs (AMD EPYC, Intel Xeon)."]}